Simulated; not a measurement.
{"subject": "a clean grain boundary", "material": "Al3Sc (L12)", "boundary": "Σ3 (11-1)/(-1-15)[1-10] asymmetric tilt boundary", "method": "Plane-wave PAW DFT in our DFT code, at 0 K, without vibrations or spin–orbit coupling. The cell is a periodic bicrystal of 144 atoms, with two equivalent boundaries about 15 Å apart. r²SCAN relaxed its atoms (to 0.01 eV/Å, from a shaken start in place of the program's test for saddles) and its third vector, with the other two held at r²SCAN's bulk lattice. The boundary's energy is the bicrystal's excess over the perfect crystal, on the same k-points in the plane. The work of separation is the energy to part one boundary into two faces in the same repeat, so it has no plastic work and no larger reconstruction. The faces are as the cut leaves them, and may keep part of the boundary. r²SCAN relaxed the faces on a coarser mesh, and their energy is on the bicrystal's. The values in PBEsol and RPBE are single points on r²SCAN's structures, scaled evenly to each method's own bulk volume. The bicrystal's mesh has 48 k-points, a Gaussian smearing of 0.15 eV is extrapolated to none, and the smooth cutoff's middle is 450 eV in r²SCAN, 450 eV in PBEsol and 450 eV in RPBE. The search for lower electronic states was on for these energies.", "search": "Potentials only proposed the structures. 679 trials, many with annealing, varied the grains' slide and the boundary's number of atoms, in one coincidence cell alone, at the crystal's own composition. Most ran on the learned potential NEP89, and the learned potential PET-MAD ranked the best. The first two searches, which were independent, ended on the same energy. r²SCAN relaxed 4 candidates, and this is the lowest that ended soundly, or the simplest within 0.003 J/m² plus 0.7% of it. The cut is the weakest that the potential found among 101 flat and wavy ones, with the two weakest compared in r²SCAN.", "lab_check": "Our energies of conducting compounds' boundaries have no lab check, as we found no usable measurement.", "our_tests": "These are of samples from all our crystals. Of 62 boundaries searched again, about three times as long and from other seeds, 4 fell by 3 to 5% in energy and no other by over 1%. In 30, grains 1.7 times as thick changed the energy by 1.3% on average (at most 6.5%), and the excess volume by 0.03 Å (10% of its mean). Relaxing 13 again, with no symmetry and the program's own tolerances and test for saddles, left 12 within 0.5%, while one grain of the other transformed. On six, VASP's r²SCAN was within 3% of our DFT code's in the work of separation, and in the energy within 4%, or 0.003 J/m² for a twin of 0.02.", "doubts": ["Its work of separation is an upper bound, as a larger repeat or a further search may find a weaker cut."], "geometry": {"disorientation_deg": 60.0, "lower_grain's_directions": {"x": "[1-10]", "y": "[-1-1-2]"}, "r²SCAN_lattice_constants_A": [4.087, 4.087, 4.087], "in_series": ["the misorientation of the (111) twin, on other planes through [1-10], at 70.5° (the plane's inclination to (111))"]}, "boundary_energy_J_m2": {"r²SCAN": 0.876, "PBEsol": 0.824, "RPBE": 0.71}, "work_of_separation_J_m2": {"r²SCAN": 2.03, "PBEsol": 2.19, "RPBE": 1.7}, "agreement": "The methods agree on the sign of the boundary's energy, and span 19% of r²SCAN's value. The methods agree on the sign of the work of separation, and span 24% of r²SCAN's value.", "r²SCAN_form": {"about": "A bond joins unlike atoms within 3.61 Å, so any between like atoms go uncounted. An atom is disturbed if its nearest shells, of twelve or more atoms, lie, as a root mean square, over a tenth of the shortest bond from their places in either grain. A hole's radius is the distance from its middle to the nearest nucleus. Counts are for one boundary.", "excess_volume_A3_per_A2": 0.4, "repeat_in_coincidence_cells": 1, "repeat's_area_A2": 86.8, "the_boundary's_plane_is": "no mirror or glide plane", "disturbed_atoms_per_nm2": 25.4, "net_bonds_missing_per_nm2": 6.9, "bonds_cut_in_separation_per_nm2": 16.1, "shortest_distances_A": {"bicrystal": {"Al–Al": 2.73, "Al–Sc": 2.77, "Sc–Sc": 3.04}, "bulk": {"Al–Al": 2.89, "Al–Sc": 2.89, "Sc–Sc": 4.09}}, "roomiest_hole's_radius_A": {"bicrystal": 2.2, "bulk": 2.04}}, "r²SCAN_sites": {"about": "The 12 most disturbed of the boundary's unlike sites, and then the bulk's.", "columns": ["element", "height_over_the_boundary_A", "in_each_repeat", "bonds", "shortest_bond_A", "mean_bond_A", "voronoi_volume_A3", "bader_charge_e"], "rows": [["Al", -0.71, 2, 5, 2.93, 3.13, 20.2, -0.37], ["Al", 1.18, 2, 3, 2.99, 3.05, 18.6, -0.26], ["Al", 0.78, 1, 4, 2.89, 2.9, 17.4, -0.53], ["Sc", 0.75, 1, 10, 2.77, 2.81, 17.3, 1.23], ["Sc", -1.45, 1, 10, 2.84, 2.91, 18.5, 1.26], ["Al", -1.4, 1, 4, 2.8, 2.85, 18.1, -0.57], ["Sc", 1.41, 1, 10, 2.83, 2.9, 18.4, 1.25], ["Al", 1.34, 1, 4, 2.78, 2.84, 18.0, -0.54], ["Al", 0.68, 2, 3, 2.79, 2.82, 17.2, -0.52], ["Al", 1.91, 2, 4, 2.83, 3.1, 19.0, -0.31], ["Al", -1.41, 2, 3, 2.9, 2.91, 17.4, -0.34], ["Al", -1.23, 1, 3, 2.89, 2.96, 19.5, -0.3], ["Sc", "bulk", null, 12, 2.89, 2.89, 17.1, 1.26], ["Al", "bulk", null, 4, 2.89, 2.89, 17.1, -0.42]]}, "r²SCAN_other_forms": [{"repeat_in_coincidence_cells": 1, "boundary_energy_J_m2": 0.91, "excess_volume_A3_per_A2": 0.44}, {"repeat_in_coincidence_cells": 1, "boundary_energy_J_m2": 0.989, "excess_volume_A3_per_A2": 0.41}], "r²SCAN_structure": {"about": "The relaxed bicrystal, in Cartesian Å. One boundary lies at z = 14.56, and the other at about 0.", "cell": [[5.779, 0.0, 0.0], [-2.89, 15.015, 0.0], [0.0, 5.162, 29.118]], "atoms": ["Al 1.45 9.15 0.65", "Al -1.45 9.15 0.65", "Sc 0.00 1.71 1.11", "Al 2.89 1.76 1.16", "Al 2.89 11.67 1.33", "Al 1.48 4.21 1.34", "Al 4.30 4.21 1.34", "Sc 0.00 11.72 1.39", "Al -1.45 14.23 1.41", "Al 1.45 14.23 1.41", "Al 0.00 6.79 1.45", "Sc 2.89 6.74 1.50", "Sc 2.89 9.96 3.57", "Al 1.45 2.51 3.63", "Al 4.33 2.51 3.63", "Al 0.00 9.99 3.67", "Al 2.89 15.06 3.69", "Al -1.45 12.49 3.70", "Al 1.45 12.49 3.70", "Sc 0.00 15.02 3.71", "Al 2.89 4.98 3.73", "Sc 0.00 5.00 3.74", "Al 4.33 7.50 3.76", "Al 1.45 7.50 3.76", "Al -1.45 10.84 6.03", "Al 1.45 10.84 6.03", "Sc 2.89 3.33 6.05", "Al -1.45 15.86 6.05", "Al 1.45 15.86 6.05", "Sc 0.00 8.34 6.06", "Al 0.00 13.34 6.06", "Al 0.00 3.33 6.06", "Sc 2.89 13.35 6.07", "Al 2.89 8.36 6.07", "Al 1.45 5.83 6.09", "Al 4.33 5.83 6.09", "Al 1.44 9.18 8.40", "Al -1.44 9.18 8.40", "Al 0.00 6.66 8.42", "Sc 0.00 1.67 8.42", "Al 2.89 11.68 8.43", "Al 2.89 1.68 8.43", "Sc 2.89 6.68 8.43", "Al 1.45 14.17 8.44", "Al -1.45 14.17 8.44", "Sc 0.00 11.69 8.44", "Al 4.34 4.17 8.46", "Al 1.44 4.17 8.46", "Al 4.34 7.52 10.73", "Al 1.44 7.52 10.73", "Sc 2.89 10.01 10.75", "Al 0.00 10.03 10.76", "Sc 0.00 15.01 10.78", "Al 4.34 2.52 10.79", "Al 1.44 2.52 10.79", "Al 2.89 14.97 10.80", "Al 2.89 5.02 10.82", "Al 1.44 12.51 10.86", "Al -1.44 12.51 10.86", "Sc 0.00 5.05 10.92", "Sc 0.00 8.28 12.99", "Al 2.89 8.22 13.04", "Al 1.45 15.80 13.08", "Al -1.45 15.80 13.08", "Sc 2.89 3.29 13.10", "Al 1.41 10.81 13.15", "Al -1.41 10.81 13.15", "Al 0.00 3.35 13.16", "Al 0.00 13.25 13.33", "Sc 2.89 13.31 13.38", "Al 1.44 5.86 13.84", "Al 4.34 5.86 13.84", "Al 1.47 9.03 15.24", "Al 4.31 9.03 15.24", "Sc 2.89 16.57 15.31", "Al 0.00 16.46 15.34", "Al 1.48 11.80 15.74", "Al -1.48 11.80 15.74", "Al 0.00 4.28 15.90", "Sc 2.89 4.30 15.97", "Al -1.45 14.43 16.47", "Al 1.45 14.43 16.47", "Sc 0.00 7.00 16.59", "Al 2.89 7.04 16.68", "Al 0.00 9.83 17.46", "Al 1.45 17.37 17.54", "Al -1.45 17.37 17.54", "Sc 2.89 9.81 17.54", "Al 2.89 12.59 18.18", "Sc 0.00 12.59 18.21", "Al 4.34 5.12 18.28", "Al 1.44 5.12 18.28", "Sc 2.89 15.36 18.99", "Al 0.00 15.36 18.99", "Al 1.44 7.85 19.05", "Al 4.34 7.85 19.05", "Al 4.34 10.66 19.82", "Al 1.44 10.66 19.82", "Sc 0.00 18.17 19.86", "Al 2.89 18.17 19.87", "Al 1.45 13.43 20.58", "Al -1.45 13.43 20.58", "Al 2.89 5.93 20.64", "Sc 0.00 5.93 20.65", "Al 1.44 16.19 21.39", "Al -1.44 16.19 21.39", "Al 0.00 8.69 21.41", "Sc 2.89 8.71 21.42", "Sc 0.00 11.47 22.19", "Al 2.89 11.48 22.19", "Al 1.45 3.99 22.22", "Al 4.33 3.99 22.22", "Sc 2.89 14.25 22.95", "Al 0.00 14.25 22.96", "Al 1.44 6.75 23.03", "Al 4.33 6.75 23.03", "Al 2.89 17.03 23.73", "Sc 0.00 17.03 23.75", "Al 4.33 9.52 23.78", "Al 1.45 9.52 23.78", "Al 1.45 12.32 24.56", "Al -1.45 12.32 24.56", "Al 2.89 4.82 24.62", "Sc 0.00 4.82 24.62", "Al -1.45 15.05 25.33", "Al 1.45 15.05 25.33", "Sc 2.89 7.58 25.40", "Al 0.00 7.59 25.43", "Sc 0.00 10.37 26.07", "Al -1.45 17.82 26.07", "Al 1.45 17.82 26.07", "Al 2.89 10.35 26.15", "Al 0.00 13.14 26.92", "Sc 2.89 13.18 27.02", "Al 4.34 5.75 27.14", "Al 1.44 5.75 27.14", "Sc 0.00 15.88 27.64", "Al 2.89 15.90 27.71", "Al 1.41 8.38 27.87", "Al 4.37 8.38 27.87", "Al 0.00 18.73 28.27", "Sc 2.89 18.62 28.30", "Al 1.42 11.14 28.37", "Al 4.36 11.14 28.37"]}, "run_times": ["search for the boundary's low forms, on the learned potential NEP89 (in LAMMPS) and the learned potential PET-MAD, 2 runs: 523 to 558 s each on 16 vCPUs (AMD EPYC).", "r²SCAN relaxation of the bulk, in our DFT code (4 atoms): 14 s on 16 vCPUs (AMD EPYC).", "r²SCAN relaxation of one form of the boundary, with single points of it and of the perfect crystal, in our DFT code, 4 runs (140 to 156 atoms): 264 to 805 s each on 32 vCPUs (AMD EPYC, Intel Xeon).", "r²SCAN single points of the bicrystal and the perfect crystal, in our DFT code, 3 runs (140 to 156 atoms): 735 to 1,840 s each on 32 vCPUs (AMD EPYC).", "search for the weakest cut, on the learned potential PET-MAD (144 atoms): 110 s on 16 vCPUs (Intel Xeon).", "r²SCAN relaxation and single point of the cleaved cell, in our DFT code, 2 runs (144 atoms): 1,643 to 2,399 s each on 32 vCPUs (Intel Xeon).", "PBEsol relaxation of the bulk, in our DFT code (4 atoms): 10 s on 16 vCPUs (AMD EPYC).", "PBEsol single points of the bicrystal and the perfect crystal, in our DFT code (144 atoms): 536 s on 32 vCPUs (Intel Xeon).", "PBEsol single point of the cleaved cell, in our DFT code (144 atoms): 479 s on 32 vCPUs (AMD EPYC).", "RPBE relaxation of the bulk, in our DFT code (4 atoms): 14 s on 16 vCPUs (AMD EPYC).", "RPBE single points of the bicrystal and the perfect crystal, in our DFT code (144 atoms): 355 s on 32 vCPUs (AMD EPYC).", "RPBE single point of the cleaved cell, in our DFT code (144 atoms): 591 s on 32 vCPUs (AMD EPYC)."]}